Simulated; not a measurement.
{"property": "cleavage with guests", "host": "GaN", "host_structure": "wurtzite", "plane": "(1 0 -1 0)", "guest": "Li between sites", "coverage": "1.51 per nm², which is 1 in 4 of the plane's own cells", "series": ["The cleavage of wurtzite GaN on (1 0 -1 0), with guests between sites, 1 in 4 cells", "The cleavage of wurtzite GaN on (1 0 -1 0), with Li between sites"], "definition": "The guests lie in an ordered sheet at the cut. The work of separation is the energy to part the crystal at a cut, per unit area, and so is the sum of the two new faces' energies. The rigid one moves the two sides apart with no atom relaxed, and the traction is its slope with the opening. The relaxed work's change for each guest is the guest's energy on the new face less that in the crystal, which is the segregation energy in Rice and Wang's theory of embrittlement. A negative one weakens the crystal. The number of guests is fixed, as in a fast fracture, and every cell is neutral. The relaxed work takes them from their lowest form in the crystal to their lowest on a face, and the rigid one parts the crystal as it has relaxed around them. The rigid values are those of one cut. The cut one layer further along, or one that leaves the guests on the other half, can be weaker. Other defects of the same atoms in the crystal, such as a guest on a host atom's site, with that atom pushed out, weren't searched, and may be lower. The z axis is the plane's normal, so a slab's upper face is (1 0 -1 0).", "method": "r²SCAN in VASP 6.6.1 (a patched build), on 64 sites that are 11.0 Å thick, in a cell of 8.22 × 8.22 Å at 78°, with about 12.5 Å of vacuum once they're apart. The learned potential PET-MAD ranked the plane's cuts, of which r²SCAN's lowest was taken, and searched the clean faces for a reconstruction in this cell. It then relaxed the guest from a grid over the faces and from just under them, and from the crystal's empty spheres and bonds near the cut, in 228 relaxations. r²SCAN relaxed the lowest forms, and every value and structure here is DFT's. In the crystal the plane's lattice and the cell's lean were held, and its height relaxed on the coarser mesh, so the traction at no opening isn't quite zero. Moments were tried with the guest in the crystal and on a face. Proposed forms in which a layer peels off were left out, since in a metastable crystal they begin another phase. So were clean faces on which the search's heat or hard shakes had put an atom on another element's site, or sunk one metal below another, which takes diffusion. The slab's middle, with 16 of its atoms, was held as in the crystal. The rest was relaxed on 8 k-points, and the energy is on 15 k-points, with Gaussian smearing of 0.1 eV and, where its faces differ, a dipole correction. A relaxation had that only if the slab has a gap and its two vacuum levels differ by over 1 eV. The closed cell has the same points in the plane, and its cut was opened by lengthening its third vector, with fewer points along that as it opens. All values are from plane waves to 600 eV and the PAW datasets Ga_h, N_GW_new and Li_sv_GW. Stresses were corrected for the basis's Pulay stress. Moments, parallel on each face, were tried on the atoms that lose bonds, in the rigid cut and in any low slab with a gap under 0.6 eV. A magnetic state is given if it's over 4 meV lower, so where moments are just setting in, a traction can be too high by a few per cent of the peak. PBEsol and r²SCAN+rVV10 repeated the key energies, and the traction at r²SCAN's peak, as single points on its structures, strained to their own lattices, but for r²SCAN+rVV10, which is on r²SCAN's. HSE06 repeated the relaxed work on the unstrained structures and 4 k-points, with r²SCAN's change to the finer mesh added. The other functionals had the starting moments of r²SCAN's magnetic states, and tried no others. Bader's charges are from critic2. Neighbours are listed out to 2.38 Å, or to 1.22 times the nearest one's distance if that is more, and gaps are those on the k-mesh. There is no spin–orbit coupling, zero-point motion or temperature.", "known_errors": "Values of this sort haven't been checked against measurements. In a few tests, a finer k-mesh, a thicker slab or single points in a second code, our DFT code, moved a guest's change in the relaxed work by about 0.01 eV, or under 1% of its cell's work. A harder search of 9 random cases moved none by over 0.01 eV. Those forms are included, but a face, or a guest on a site, may have a lower one too. The changes in the rigid work and the traction depend far more on the guest's form, and on how it lies to the cut: with N in AlN, two equally low forms give the first as 0.0 and −1.0 eV. ", "doubts": ["Some of these results are doubtful; see the notes after them."], "change_in_the_relaxed_work_eV_per_guest": {"r2SCAN": -2.9, "PBEsol": -2.4, "r2SCAN+rVV10": -2.89, "HSE06": -3.01}, "agreement_on_that_change": "The methods agree on the sign. They span 0.61 eV, or 22% of their mean size.", "change_in_the_relaxed_work_percent": {"r2SCAN": -18.9, "PBEsol": -16.4, "r2SCAN+rVV10": -16.9, "HSE06": -20.3}, "change_in_the_rigid_work_eV_per_guest": {"r2SCAN": -2.5, "PBEsol": -2.16, "r2SCAN+rVV10": -2.48}, "change_in_the_peak_traction_percent": {"r2SCAN": -10.3, "PBEsol": -10.0, "r2SCAN+rVV10": -9.9}, "agreement_on_the_traction's_change": "The methods agree on the sign. They span 0.4 percentage points, or 4% of their mean size.", "relaxed_work_of_separation_J_per_m2": {"with_guests": {"r2SCAN": 3.01, "PBEsol": 2.97, "r2SCAN+rVV10": 3.43, "HSE06": 2.85}, "clean": {"r2SCAN": 3.71, "PBEsol": 3.55, "r2SCAN+rVV10": 4.13, "HSE06": 3.58}}, "peak_traction_GPa": {"with_guests": {"r2SCAN": 33.5, "PBEsol": 32.4, "r2SCAN+rVV10": 34.7}, "clean": {"r2SCAN": 37.4, "PBEsol": 36.0, "r2SCAN+rVV10": 38.6}}, "cut": {"bonds_broken_in_the_cell": "8 Ga–N of 1.95 Å", "outermost_atoms": "4 Ga + 4 N on both faces", "gap_between_its_atomic_planes_ang": 1.84}, "perfect_crystal_r2SCAN": {"space_group": "P6_3mc (186)", "conventional_cell_to_which_the_indices_refer": {"a_ang": 3.187, "c_ang": 5.192, "gamma": 120.0}, "gap_eV": 2.31, "atoms": [{"element": "Ga", "neighbours_ang": "4 N at 1.950", "bader_charge_e": 1.63}, {"element": "N", "neighbours_ang": "4 Ga at 1.950", "bader_charge_e": -1.63}]}, "guest_in_the_crystal_r2SCAN": {"distance_from_the_cut's_middle_ang": 0.01, "neighbours_ang": "3 N at 1.947, 3 Ga at 2.335", "bader_charge_e": 0.85, "expansion_along_the_normal_ang": 0.08, "gap_eV": 0.0, "starts_on_the_coarser_mesh": [{"start": "one of the search's", "ended": "as the one given"}, {"start": "a shake of the best", "energy_eV": 0.0}], "structure": {"cell_ang": [[6.375, -5.192, 0.0], [6.375, 5.192, 0.0], [0.0, 0.0, 11.126]], "atoms_ang": ["Ga 0.078 0.078 0.983", "N -0.037 -1.934 0.915", "Ga 1.563 -2.566 1.873", "N 1.539 -4.525 1.890", "Ga 1.602 0.007 3.736", "N 1.580 -1.947 3.716", "Ga 3.182 -2.593 4.635", "N 3.182 -4.549 4.633", "Ga 3.185 0.004 6.507", "N 3.182 -1.951 6.481", "Ga 4.777 -2.578 7.398", "N 4.777 -4.535 7.370", "Ga 4.777 -0.016 9.276", "N 4.777 -1.973 9.265", "Ga 6.360 -2.602 10.205", "N 6.356 -4.574 10.216", "Ga 3.198 -0.016 0.937", "N 3.173 -1.972 0.933", "Ga 4.777 -2.596 1.869", "N 4.777 -4.566 1.852", "Ga 4.777 -0.009 3.738", "N 4.777 -1.961 3.710", "Ga 6.373 -2.593 4.635", "N 6.373 -4.549 4.633", "Ga 6.370 0.004 6.507", "N 6.373 -1.951 6.481", "Ga 7.955 -2.602 7.408", "N 7.958 -4.558 7.430", "Ga 7.978 -0.020 9.270", "N 7.944 -1.974 9.261", "Ga 9.491 -2.660 10.171", "N 9.549 -4.587 10.211", "Ga 6.357 -0.016 0.937", "N 6.382 -1.972 0.933", "Ga 7.992 -2.566 1.873", "N 8.016 -4.525 1.890", "Ga 7.953 0.007 3.736", "N 7.975 -1.947 3.716", "Ga 9.557 -2.595 4.667", "N 9.564 -4.549 4.661", "Ga 9.548 -0.001 6.473", "N 9.561 -1.956 6.511", "Ga 11.152 -2.593 7.444", "N 11.152 -4.549 7.443", "Ga 11.152 0.067 9.175", "N 11.152 -1.945 9.317", "Ga 12.814 -2.660 10.171", "N 12.755 -4.587 10.211", "Ga 9.477 0.078 0.983", "N 9.592 -1.934 0.915", "Ga 11.152 -2.650 1.946", "N 11.152 -4.578 1.879", "Ga 11.152 0.000 3.716", "N 11.152 -1.957 3.742", "Ga 12.748 -2.595 4.667", "N 12.741 -4.549 4.661", "Ga 12.756 -0.001 6.473", "N 12.743 -1.956 6.511", "Ga 14.350 -2.602 7.408", "N 14.346 -4.558 7.430", "Ga 14.326 -0.020 9.270", "N 14.360 -1.974 9.261", "Ga 15.944 -2.602 10.205", "N 15.949 -4.574 10.216", "Li 11.152 -1.217 0.002"]}}, "guest_on_a_face_r2SCAN": {"face": "upper", "height_over_the_host's_outermost_atom_ang": 1.31, "neighbours_ang": "1 N at 2.008, 1 N at 2.096", "bader_charge_e": 0.9, "moment_muB": 0.0, "slab_gap_eV": 0.41, "ionisation_energy_of_the_highest_filled_level_which_may_be_a_surface_state_eV": {"upper_face": 3.47, "lower_face": 4.4}, "moment_muB_per_cell": 1.0, "starts_on_the_coarser_mesh": [{"start": "one of the search's", "energy_eV": 0.28, "face": "upper", "height_over_the_host's_outermost_atom_ang": 1.38, "neighbours_ang": "2 N at 2.054, 1 Ga at 2.476"}, {"start": "a trial of moments", "energy_eV": 0.14, "face": "upper", "height_over_the_host's_outermost_atom_ang": 1.38, "neighbours_ang": "2 N at 2.060, 1 Ga at 2.482", "moment_muB": 0.0}, {"start": "a shake of the best", "ended": "as the one given"}], "structure": {"cell_ang": [[6.375, -5.192, 0.0], [6.375, 5.192, 0.0], [0.0, 0.0, 21.7]], "atoms_ang": ["Ga -0.003 -0.171 6.523", "N -0.002 -1.967 6.283", "Ga 1.592 -2.588 7.079", "N 1.591 -4.540 7.154", "Ga 1.594 -0.029 9.057", "N 1.593 -1.973 9.022", "Ga 3.187 -2.597 9.930", "N 3.187 -4.552 9.930", "Ga 3.187 -0.001 11.771", "N 3.187 -1.956 11.771", "Ga 4.777 -2.618 12.640", "N 4.767 -4.568 12.712", "Ga 4.819 0.033 14.642", "N 4.783 -1.936 14.544", "Ga 6.381 -2.759 15.144", "N 6.368 -4.547 15.424", "Ga 3.184 -0.171 6.524", "N 3.185 -1.967 6.284", "Ga 4.779 -2.588 7.079", "N 4.778 -4.540 7.154", "Ga 4.781 -0.027 9.056", "N 4.781 -1.972 9.022", "Ga 6.375 -2.597 9.930", "N 6.375 -4.552 9.930", "Ga 6.375 -0.001 11.771", "N 6.375 -1.956 11.771", "Ga 7.975 -2.641 12.624", "N 7.967 -4.574 12.683", "Ga 7.951 0.010 14.473", "N 7.981 -1.942 14.520", "Ga 9.577 -2.775 15.153", "N 9.570 -4.568 15.429", "Ga 6.371 -0.171 6.523", "N 6.373 -1.967 6.283", "Ga 7.966 -2.589 7.080", "N 7.965 -4.540 7.156", "Ga 7.968 -0.027 9.056", "N 7.968 -1.972 9.023", "Ga 9.562 -2.597 9.930", "N 9.562 -4.552 9.930", "Ga 9.562 -0.001 11.771", "N 9.562 -1.956 11.771", "Ga 11.176 -2.611 12.683", "N 11.167 -4.564 12.699", "Ga 11.135 -0.008 14.667", "N 11.173 -1.953 14.569", "Ga 12.756 -2.659 15.550", "N 12.815 -4.596 15.474", "Ga 9.559 -0.171 6.522", "N 9.560 -1.967 6.284", "Ga 11.154 -2.588 7.079", "N 11.153 -4.540 7.154", "Ga 11.154 -0.028 9.055", "N 11.156 -1.972 9.021", "Ga 12.749 -2.597 9.930", "N 12.749 -4.552 9.930", "Ga 12.749 -0.001 11.771", "N 12.749 -1.956 11.771", "Ga 14.327 -2.588 12.666", "N 14.346 -4.543 12.643", "Ga 14.342 -0.009 14.633", "N 14.327 -1.952 14.527", "Ga 15.925 -2.735 15.140", "N 15.864 -4.553 15.500", "Li 7.893 0.652 16.858"]}}, "clean_slab_r2SCAN": {"slab_gap_eV": 1.92, "ionisation_energy_of_the_highest_filled_level_which_may_be_a_surface_state_eV": 5.81, "largest_move_from_the_crystal's_sites_ang": 0.32}, "rigid_opening_with_guests_r2SCAN": {"columns": ["opening_ang", "energy_J_per_m2", "traction_GPa", "gap_eV", "largest_moment_muB"], "rows": ["0 | 0.0 | 0.22 | 0.0 | –", "0.25 | 0.457 | 29.7 | 0.0 | –", "0.45 | 1.098 | 33.5 | 0.0 | –", "0.65 | 1.747 | 30.9 | 0.0 | –", "0.9 | 2.446 | 26.0 | 0.0 | –", "1.4 | 3.346 | 12.8 | 0.0 | –", "2.2 | 3.918 | 3.76 | 0.0 | –", "apart | 4.173 | – | 0.0 | 0.07"]}, "rigid_opening_clean_r2SCAN": {"columns": ["opening_ang", "energy_J_per_m2", "traction_GPa", "gap_eV"], "rows": ["0 | 0.0 | 0.19 | 2.31", "0.25 | 0.491 | 32.5 | 2.12", "0.45 | 1.204 | 37.4 | 1.92", "0.65 | 1.931 | 35.0 | 1.71", "0.9 | 2.73 | 28.5 | 1.45", "1.4 | 3.792 | 15.0 | 1.02", "2.2 | 4.479 | 4.8 | 0.72", "apart | 4.778 | – | 0.74"]}, "notes_on_the_results": {"doubts": ["From either of two starts, a single point for PBEsol's value kept under half the moments of the state that it repeats, so it may be another magnetic state's."]}, "run_times": ["r²SCAN relaxation of the crystal, in VASP (4 atoms): 266 s on 16 vCPUs (AMD EPYC).", "a search of cuts and their faces on the learned potential PET-MAD (16 atoms): 116 s on 16 vCPUs (AMD EPYC).", "r²SCAN relaxation of a slab, in VASP (16 atoms): 957 s on 16 vCPUs (AMD EPYC).", "r²SCAN relaxation of a slab, from a shake, in VASP (16 atoms): 682 s on 16 vCPUs (AMD EPYC).", "a search of faces in a wider cell on the learned potential PET-MAD (64 atoms): 796 s on 16 vCPUs (AMD EPYC).", "r²SCAN relaxation of a slab, in VASP, 5 runs (64 to 65 atoms): 1,325 to 5,346 s each on 32 vCPUs (AMD EPYC).", "r²SCAN relaxation of a slab, from a shake, in VASP, 2 runs (64 to 65 atoms): 5,684 to 11,057 s each on 32 vCPUs (AMD EPYC).", "a search of a guest's sites on the learned potential PET-MAD (64 atoms): 190 s on 16 vCPUs (Intel Xeon).", "r²SCAN single point of the closed cell, in VASP, 5 runs (64 to 65 atoms): 371 to 1,386 s each on 32 vCPUs (AMD EPYC, Intel Xeon).", "r²SCAN single point of a slab, in VASP, 7 runs (64 to 65 atoms): 1,349 to 7,793 s each on 32 vCPUs (AMD EPYC, Intel Xeon).", "r²SCAN single point of a partly opened cut, in VASP, 12 runs (64 to 65 atoms): 931 to 5,584 s each on 32 vCPUs (AMD EPYC, Intel Xeon).", "PBEsol relaxation of the crystal, in VASP (4 atoms): 34 s on 16 vCPUs (AMD EPYC).", "PBEsol single point of the closed cell, in VASP, 2 runs (64 to 65 atoms): 646 to 658 s each on 32 vCPUs (AMD EPYC).", "PBEsol single point of a slab, in VASP, 5 runs (64 to 65 atoms): 1,044 to 3,413 s each on 32 vCPUs (AMD EPYC, Intel Xeon).", "PBEsol single point of a partly opened cut, in VASP, 2 runs (64 to 65 atoms): 614 to 720 s each on 32 vCPUs (AMD EPYC).", "r²SCAN+rVV10 single point of the closed cell, in VASP, 2 runs (64 to 65 atoms): 1,183 to 3,627 s each on 32 vCPUs (AMD EPYC).", "r²SCAN+rVV10 single point of a slab, in VASP, 4 runs (64 to 65 atoms): 1,398 to 7,804 s each on 32 vCPUs (AMD EPYC).", "r²SCAN+rVV10 single point of a partly opened cut, in VASP, 2 runs (64 to 65 atoms): 1,674 to 3,664 s each on 32 vCPUs (AMD EPYC, Intel Xeon).", "HSE06 single point of the closed cell, in VASP, 2 runs (64 to 65 atoms): 3,722 to 4,534 s each on 32 vCPUs (AMD EPYC).", "HSE06 single point of a slab, in VASP, 2 runs (64 to 65 atoms): 10,898 to 19,181 s each on 32 vCPUs (AMD EPYC).", "a search of a guest's sites under the faces on the learned potential PET-MAD (64 atoms): 33 s on 16 vCPUs (Intel Xeon).", "r²SCAN trial of moments, in VASP, 2 runs (65 atoms): 1,444 to 4,060 s each on 32 vCPUs (AMD EPYC).", "a search of a guest's sites in the crystal on the learned potential PET-MAD (64 atoms): 147 s on 16 vCPUs (AMD EPYC).", "r²SCAN relaxation of the crystal with its guest, in VASP, 2 runs (65 atoms): 2,489 to 2,631 s each on 32 vCPUs (AMD EPYC).", "r²SCAN relaxation of the crystal with its guest, from a shake, in VASP (65 atoms): 6,094 s on 32 vCPUs (AMD EPYC)."]}